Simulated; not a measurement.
{"material": "Pnma CaSnO₃(001) on Pnma Sb₂Se₃(100)", "family": "junctions of semiconductors and insulators", "design": {"substrate": "Sb2Se3", "film": "CaSnO3", "fit": 1}, "method": "One abrupt interface between two stoichiometric slabs in vacuum, at 0 K, with the film strained to the substrate. Indices are on the axes of each space group's standard setting. Each crystal was relaxed beforehand in r²SCAN+rVV10 in VASP. The learned potential PET-MAD ranked its faces and endings, and with D3 chose the arrangement, and but for magnetic metals and some other magnets set the film's thinning and inner displacements and each slab's far face, which DFT holds as they are. r²SCAN+rVV10 in our DFT code (PAW, 480 eV, dipole correction) relaxed up to 6 Å on each side of the interface, and the same atoms of each slab alone, for up to three pairs of endings. The values are those of the pair with the highest work of separation less the cost of its two cuts, which is the potential's less what the bare slabs gain in DFT. Band edges are those of the unstrained bulk crystals in HSE06, plus any spin–orbit shift from r²SCAN in VASP, lined up by the atoms' potentials in each slab's middle, and followed to the interface along any field there.", "check_against_measurements": {"summary": "The valence offsets were compared with published measurements on 103 pairs, whatever face was measured, and the conduction offsets on 40, many of them derived from measured gaps. They were 0.91 and 0.93 eV off (root mean square). Half of the valence offsets were within 0.38 eV, but 19 missed by over 1 eV, and the worst by 3.9 eV. Sorted afterwards, those with a face that is said to be made neutral by a partly filled plane, or with a warning of a field, did no better than predicting no change, and those with a gap of over 6 eV were about 1.2 eV off. The work and the dipole are unchecked. About a fifth of the library was added after this comparison: most of its magnets, ordered alloys and semimetals, every crystal of over 24 atoms, and those with Pr, Nd or a noble gas.", "properties": {"valence offset": {"bar": "missed, with a mean error in a change of 0.92 eV, against a bar of 0.35 and 1.76 for predicting no change", "least_change_taken_as_resolved": "0.95 eV"}, "conduction offset": {"bar": "missed, with a mean error in a change of 0.70 eV, against a bar of 0.35 and 1.42 for predicting no change", "least_change_taken_as_resolved": "0.95 eV"}}}, "warnings": ["Nothing tests how far the two crystals would react in time, or whether this interface could be grown. Other faces, endings or oxygen contents can give very different values."], "substrate": {"formula": "Sb2Se3", "space_group": "Pnma", "lattice_lengths_A": [11.993, 3.991, 11.636], "face": "(100)", "cells_in_the_ending": 1, "outer_planes_before_relaxing": "Se, SbSe at 0.9 Å, SbSe at 2.0 Å, SbSe at 3.0 Å", "on_the_relaxed_bare_face": "each element's outermost atom lies at a depth of 0.0 Å for Se and 0.9 Å for Sb", "hse06_gap_eV": 1.34, "r2scan_rvv10_gap_without_spin_orbit_coupling_eV": 1.12, "spin_orbit_coupling_included": true, "bare_ionisation_energy_eV": 5.48, "bare_electron_affinity_eV": 4.14}, "film": {"formula": "CaSnO3", "space_group": "Pnma", "lattice_lengths_A": [5.683, 7.885, 5.51], "face": "(001)", "cells_in_the_ending": 1, "outer_planes_before_relaxing": "O₂, O at 0.5 Å, Ca₂Sn₂ at 1.1 Å, O at 1.7 Å", "on_the_relaxed_bare_face": "each element's outermost atom lies at a depth of 0.0 Å for O, 0.5 Å for Ca and 0.9 Å for Sn", "note": "The lattice lengths are the unstrained crystal's, and the bare levels the strained film's.", "hse06_gap_eV": 4.21, "r2scan_rvv10_gap_without_spin_orbit_coupling_eV": 3.25, "spin_orbit_coupling_included": true, "bare_ionisation_energy_eV": 7.52, "bare_electron_affinity_eV": 3.31}, "fit": "2 cells of CaSnO₃(001) on 2 of Sb₂Se₃(100), with [010] along [010], in 92.9 Å² and 220 atoms; the film is strained by +2.4% and +1.2% in the plane and −1.5% along its normal", "values": {"valence_offset_eV": -2.75, "conduction_offset_eV": 0.12, "work_of_separation_J_per_m2": 0.67, "shortest_distance_across_A": 2.1, "interface_dipole_eV": -0.7, "alignment": "between types I and II, as the two conduction edges are nearly level"}, "standard_errors": {}, "definitions": {"valence_offset_eV": "The film's valence edge less the substrate's.", "conduction_offset_eV": "The film's conduction edge less the substrate's.", "work_of_separation_J_per_m2": "The energy to part the interface into two relaxed slabs, with the film still strained.", "shortest_distance_across_A": "The shortest distance between an atom of the substrate and one of the film.", "interface_dipole_eV": "How far joining raises the film's levels against the substrate's, from where a common vacuum level puts them."}, "search": ["the learned potential PET-MAD, with D3's dispersion, relaxed 32 placings, and has a work of separation of 0.73 J/m² for this one", "Sb₂Se₃ ends, before relaxing and in one cell of its face, in Se, SbSe at 0.9 Å, SbSe at 2.0 Å, SbSe at 3.0 Å", "CaSnO₃ ends, before relaxing and in one cell of its face, in O₂, O at 0.5 Å, Ca₂Sn₂ at 1.1 Å, O at 1.7 Å"], "other_endings": [], "bonding": "shortest distance across 2.10 Å (O–Sb, the film's atom first); contacts within 1.17 times their covalent radii and 0.7 Å of both atoms' shortest: O–Sb 2.2 per nm² at 2.10 Å, Sn–Se 2.2 per nm² at 2.69 Å, Ca–Se 6.5 per nm² at 3.13–3.35 Å", "structure": {"cell_A": [[7.983, 0.0, 0.0], [0.0, 11.636, 0.0], [0.0, 0.0, 56.0]], "symbols": "Se Sb Se Se Sb Sb Se Se Sb Se Se Sb Se Se Sb Sb Se Se Sb Se Se Sb Se Se Sb Sb Se Se Sb Se Se Sb Se Se Sb Sb Se Se Sb Se Se Sb Se Se Sb Sb Se Se Sb Se Se Sb Se Se Sb Sb Se Se Sb Se Se Sb Se Se Sb Sb Se Se Sb Se Se Sb Se Se Sb Sb Se Se Sb Se O O O Ca Sn Sn Ca O O O O O O Ca Sn Sn Ca O O O O O O Ca Sn Sn Ca O O O O O O Ca Sn Sn Ca O O O O O O Ca Sn Sn Ca O O O O O O Ca Sn Sn Ca O O O O O O Ca Sn Sn Ca O O O O O O Ca Sn Sn Ca O O O O O O Ca Sn Sn Ca O O O O O O Ca Sn Sn Ca O O O O O O Ca Sn Sn Ca O O O O O O Ca Sn Sn Ca O O O O O O Ca Sn Sn Ca O O O O O O Ca Sn Sn Ca O O O", "substrate_atoms": 80, "positions_from_the_learned_potential_A": [[0.99, 2.22, 6.63], [2.99, 0.53, 7.51], [2.99, 5.28, 7.45], [1.0, 10.08, 8.63], [0.99, 4.04, 8.7], [2.99, 7.88, 9.61], [2.99, 1.49, 9.88], [0.99, 6.42, 10.71], [0.99, 11.21, 10.96], [2.99, 9.39, 11.78], [1.0, 3.57, 12.74], [2.99, 5.38, 13.52], [2.99, 0.63, 13.73], [1.0, 7.3, 14.62], [1.0, 2.0, 14.9], [2.99, 9.64, 15.62], [2.99, 4.33, 15.9], [1.0, 11.0, 16.79], [1.0, 6.26, 17.0], [2.99, 8.07, 17.78], [1.0, 2.25, 18.73], [2.99, 0.44, 19.51], [2.99, 5.18, 19.73], [1.0, 10.15, 20.61], [1.0, 3.82, 20.9], [2.99, 7.81, 21.61], [2.99, 1.49, 21.9], [1.0, 6.45, 22.78], [1.0, 11.2, 23.0], [2.99, 9.39, 23.78], [0.98, 3.71, 24.74], [2.88, 5.66, 25.7], [2.96, 0.68, 25.72], [0.97, 7.27, 26.67], [0.98, 2.31, 26.91], [2.95, 10.23, 27.4], [2.98, 4.21, 27.93], [0.98, 11.13, 28.91], [0.97, 5.78, 29.69], [2.93, 8.05, 29.82], [4.99, 2.22, 6.63], [6.98, 0.53, 7.51], [6.98, 5.28, 7.45], [4.99, 10.08, 8.63], [4.98, 4.04, 8.7], [6.98, 7.88, 9.61], [6.98, 1.49, 9.88], [4.99, 6.42, 10.71], [4.98, 11.21, 10.96], [6.99, 9.39, 11.78], [4.99, 3.57, 12.74], [6.99, 5.38, 13.52], [6.99, 0.63, 13.73], [4.99, 7.3, 14.62], [4.99, 2.0, 14.9], [6.99, 9.64, 15.62], [6.99, 4.33, 15.9], [4.99, 11.0, 16.79], [4.99, 6.26, 17.0], [6.99, 8.07, 17.78], [4.99, 2.25, 18.73], [6.99, 0.44, 19.51], [6.99, 5.18, 19.73], [4.99, 10.15, 20.61], [4.99, 3.82, 20.9], [6.99, 7.81, 21.61], [6.99, 1.49, 21.9], [4.99, 6.45, 22.78], [4.99, 11.2, 23.0], [6.99, 9.39, 23.78], [4.97, 3.66, 24.68], [7.03, 5.66, 25.7], [7.0, 0.68, 25.72], [4.97, 7.37, 26.76], [4.97, 2.32, 26.82], [6.99, 10.23, 27.39], [6.96, 4.2, 27.93], [4.97, 11.14, 28.85], [4.97, 6.42, 29.24], [7.01, 8.05, 29.82], [6.78, 2.89, 49.37], [3.16, 2.89, 49.36], [0.98, 1.16, 48.97], [4.97, 4.06, 48.65], [2.94, 1.19, 48.39], [6.99, 1.19, 48.39], [0.98, 3.71, 48.8], [4.97, 6.47, 48.22], [7.37, 5.14, 47.54], [2.56, 5.14, 47.54], [7.3, 2.14, 46.64], [2.63, 2.14, 46.64], [4.97, 3.73, 46.38], [0.98, 6.54, 45.83], [2.97, 4.0, 45.82], [6.96, 4.0, 45.82], [4.97, 1.42, 45.67], [0.97, 4.24, 45.26], [6.52, 5.72, 44.73], [3.41, 5.72, 44.73], [6.53, 2.85, 44.14], [3.4, 2.85, 44.13], [0.97, 1.34, 43.62], [4.97, 4.35, 43.17], [2.97, 1.11, 43.07], [6.96, 1.11, 43.07], [0.97, 3.68, 42.98], [4.97, 6.7, 42.52], [7.39, 5.19, 42.01], [2.54, 5.19, 42.01], [7.39, 2.28, 41.42], [2.54, 2.28, 41.42], [4.97, 3.79, 40.91], [0.97, 6.59, 40.45], [2.97, 4.02, 40.36], [6.96, 4.02, 40.36], [4.97, 1.44, 40.27], [0.97, 4.24, 39.81], [6.53, 5.76, 39.3], [3.4, 5.76, 39.3], [6.53, 2.85, 38.71], [3.4, 2.85, 38.7], [0.97, 1.34, 38.19], [4.97, 4.35, 37.74], [2.97, 1.11, 37.64], [6.96, 1.11, 37.64], [0.97, 3.68, 37.55], [4.97, 6.7, 37.09], [7.39, 5.19, 36.58], [2.54, 5.19, 36.58], [7.38, 2.3, 35.98], [2.55, 2.3, 35.98], [4.97, 3.77, 35.37], [0.97, 6.65, 35.01], [2.96, 4.04, 34.94], [6.98, 4.04, 34.94], [4.97, 1.44, 34.96], [0.98, 4.3, 34.44], [6.61, 5.8, 33.92], [3.32, 5.8, 33.91], [6.77, 2.96, 33.13], [3.16, 2.96, 33.13], [0.97, 1.37, 32.47], [4.97, 4.04, 32.16], [3.05, 1.01, 32.33], [6.88, 1.01, 32.33], [0.98, 3.71, 32.3], [4.97, 6.43, 31.73], [7.58, 5.21, 31.15], [2.36, 5.21, 31.15], [6.78, 8.71, 49.37], [3.16, 8.71, 49.36], [0.98, 6.98, 48.97], [4.97, 9.88, 48.65], [2.94, 7.01, 48.39], [6.99, 7.01, 48.39], [0.98, 9.53, 48.8], [4.97, 0.65, 48.22], [7.37, 10.96, 47.54], [2.56, 10.96, 47.54], [7.3, 7.96, 46.64], [2.63, 7.96, 46.64], [4.97, 9.55, 46.38], [0.98, 0.73, 45.83], [2.97, 9.82, 45.82], [6.96, 9.82, 45.82], [4.97, 7.24, 45.67], [0.97, 10.06, 45.26], [6.52, 11.54, 44.73], [3.41, 11.54, 44.73], [6.53, 8.67, 44.14], [3.4, 8.67, 44.13], [0.97, 7.15, 43.62], [4.97, 10.17, 43.17], [2.97, 6.93, 43.07], [6.96, 6.93, 43.07], [0.97, 9.5, 42.98], [4.97, 0.88, 42.52], [7.39, 11.0, 42.01], [2.54, 11.01, 42.01], [7.39, 8.09, 41.42], [2.54, 8.1, 41.42], [4.97, 9.61, 40.91], [0.97, 0.78, 40.45], [2.97, 9.84, 40.36], [6.96, 9.84, 40.36], [4.97, 7.26, 40.27], [0.97, 10.06, 39.81], [6.53, 11.58, 39.3], [3.4, 11.57, 39.3], [6.53, 8.67, 38.71], [3.4, 8.67, 38.7], [0.97, 7.15, 38.19], [4.97, 10.17, 37.74], [2.97, 6.93, 37.64], [6.96, 6.93, 37.64], [0.97, 9.5, 37.55], [4.97, 0.88, 37.09], [7.39, 11.0, 36.58], [2.54, 11.01, 36.58], [7.38, 8.11, 35.96], [2.55, 8.11, 35.96], [4.96, 9.62, 35.47], [0.97, 0.76, 35.05], [2.99, 9.85, 34.88], [6.94, 9.85, 34.88], [4.97, 7.29, 34.85], [0.97, 10.1, 34.28], [6.62, 0.11, 34.09], [3.32, 0.11, 34.09], [6.45, 8.65, 33.22], [3.48, 8.65, 33.22], [0.97, 7.37, 32.67], [4.97, 9.82, 31.66], [2.96, 6.89, 32.26], [6.98, 6.89, 32.26], [0.98, 9.84, 31.93], [4.97, 1.56, 31.77], [7.01, 10.97, 31.35], [2.93, 10.97, 31.35]], "relaxed_positions_A": [[0.99, 2.22, 6.63], [2.99, 0.53, 7.51], [2.99, 5.28, 7.45], [1.0, 10.08, 8.63], [0.99, 4.04, 8.7], [2.99, 7.88, 9.61], [2.99, 1.49, 9.88], [0.99, 6.42, 10.71], [0.99, 11.21, 10.96], [2.99, 9.39, 11.78], [1.0, 3.57, 12.74], [2.99, 5.38, 13.52], [2.99, 0.63, 13.73], [1.0, 7.3, 14.62], [1.0, 2.0, 14.9], [2.99, 9.64, 15.62], [2.99, 4.33, 15.9], [1.0, 11.0, 16.79], [1.0, 6.26, 17.0], [2.99, 8.07, 17.78], [1.0, 2.25, 18.73], [2.99, 0.44, 19.51], [2.99, 5.18, 19.73], [1.0, 10.15, 20.61], [1.0, 3.82, 20.9], [2.99, 7.81, 21.61], [2.99, 1.49, 21.9], [1.0, 6.45, 22.78], [1.0, 11.2, 23.0], [2.99, 9.39, 23.78], [0.98, 3.71, 24.72], [2.87, 5.67, 25.63], [2.94, 0.71, 25.7], [0.98, 7.25, 26.7], [0.98, 2.32, 26.89], [2.95, 10.29, 27.4], [2.99, 4.24, 27.89], [0.98, 11.17, 28.95], [0.98, 5.81, 29.73], [2.94, 8.08, 29.87], [4.99, 2.22, 6.63], [6.98, 0.53, 7.51], [6.98, 5.28, 7.45], [4.99, 10.08, 8.63], [4.98, 4.04, 8.7], [6.98, 7.88, 9.61], [6.98, 1.49, 9.88], [4.99, 6.42, 10.71], [4.98, 11.21, 10.96], [6.99, 9.39, 11.78], [4.99, 3.57, 12.74], [6.99, 5.38, 13.52], [6.99, 0.63, 13.73], [4.99, 7.3, 14.62], [4.99, 2.0, 14.9], [6.99, 9.64, 15.62], [6.99, 4.33, 15.9], [4.99, 11.0, 16.79], [4.99, 6.26, 17.0], [6.99, 8.07, 17.78], [4.99, 2.25, 18.73], [6.99, 0.44, 19.51], [6.99, 5.18, 19.73], [4.99, 10.15, 20.61], [4.99, 3.82, 20.9], [6.99, 7.81, 21.61], [6.99, 1.49, 21.9], [4.99, 6.45, 22.78], [4.99, 11.2, 23.0], [6.99, 9.39, 23.78], [4.97, 3.64, 24.64], [7.07, 5.67, 25.64], [7.0, 0.72, 25.7], [4.97, 7.39, 26.72], [4.97, 2.36, 26.81], [6.99, 10.29, 27.4], [6.95, 4.24, 27.89], [4.97, 11.19, 28.86], [4.97, 6.45, 29.13], [6.99, 8.08, 29.87], [6.78, 2.9, 49.39], [3.16, 2.9, 49.38], [0.98, 1.17, 48.99], [4.97, 4.07, 48.67], [2.95, 1.2, 48.41], [6.99, 1.2, 48.41], [0.98, 3.72, 48.82], [4.97, 6.47, 48.24], [7.37, 5.15, 47.57], [2.57, 5.15, 47.56], [7.3, 2.15, 46.66], [2.63, 2.15, 46.66], [4.97, 3.74, 46.4], [0.98, 6.55, 45.85], [2.97, 4.01, 45.84], [6.97, 4.01, 45.84], [4.97, 1.43, 45.69], [0.98, 4.25, 45.28], [6.53, 5.73, 44.75], [3.41, 5.73, 44.75], [6.53, 2.86, 44.16], [3.4, 2.86, 44.16], [0.98, 1.35, 43.64], [4.97, 4.36, 43.19], [2.97, 1.12, 43.09], [6.96, 1.12, 43.09], [0.97, 3.69, 43.0], [4.97, 6.71, 42.54], [7.39, 5.2, 42.03], [2.54, 5.2, 42.03], [7.39, 2.29, 41.44], [2.54, 2.29, 41.44], [4.97, 3.8, 40.93], [0.97, 6.6, 40.47], [2.97, 4.03, 40.38], [6.96, 4.03, 40.38], [4.97, 1.45, 40.29], [0.98, 4.25, 39.83], [6.54, 5.77, 39.32], [3.4, 5.77, 39.32], [6.53, 2.86, 38.73], [3.4, 2.86, 38.73], [0.98, 1.35, 38.21], [4.97, 4.36, 37.76], [2.97, 1.12, 37.66], [6.96, 1.12, 37.66], [0.97, 3.69, 37.57], [4.97, 6.71, 37.11], [7.39, 5.2, 36.6], [2.54, 5.2, 36.6], [7.37, 2.32, 36.01], [2.56, 2.31, 36.01], [4.97, 3.8, 35.42], [0.98, 6.65, 35.02], [2.96, 4.06, 34.96], [6.97, 4.06, 34.96], [4.97, 1.47, 34.97], [0.98, 4.27, 34.49], [6.7, 5.84, 34.0], [3.24, 5.84, 34.0], [6.74, 2.96, 33.16], [3.2, 2.96, 33.17], [0.98, 1.39, 32.54], [4.97, 4.01, 32.05], [3.05, 1.01, 32.36], [6.88, 1.01, 32.36], [0.98, 3.71, 32.34], [4.97, 6.38, 31.89], [7.58, 5.19, 31.18], [2.36, 5.19, 31.18], [6.78, 8.72, 49.39], [3.16, 8.72, 49.38], [0.98, 6.99, 48.99], [4.97, 9.89, 48.67], [2.95, 7.02, 48.41], [6.99, 7.02, 48.41], [0.98, 9.54, 48.82], [4.97, 0.66, 48.24], [7.37, 10.96, 47.57], [2.57, 10.97, 47.56], [7.3, 7.97, 46.66], [2.63, 7.97, 46.66], [4.97, 9.55, 46.4], [0.98, 0.74, 45.85], [2.97, 9.83, 45.84], [6.97, 9.82, 45.84], [4.97, 7.25, 45.69], [0.98, 10.07, 45.28], [6.53, 11.55, 44.75], [3.41, 11.55, 44.75], [6.53, 8.67, 44.16], [3.4, 8.68, 44.16], [0.98, 7.16, 43.64], [4.97, 10.18, 43.19], [2.97, 6.94, 43.09], [6.96, 6.94, 43.09], [0.97, 9.51, 43.0], [4.97, 0.89, 42.54], [7.39, 11.01, 42.03], [2.54, 11.02, 42.03], [7.39, 8.1, 41.44], [2.54, 8.1, 41.44], [4.97, 9.62, 40.93], [0.97, 0.79, 40.47], [2.97, 9.85, 40.38], [6.96, 9.85, 40.38], [4.97, 7.27, 40.29], [0.98, 10.07, 39.83], [6.54, 11.58, 39.32], [3.4, 11.58, 39.32], [6.53, 8.67, 38.73], [3.4, 8.68, 38.73], [0.98, 7.16, 38.21], [4.97, 10.18, 37.76], [2.97, 6.94, 37.66], [6.96, 6.94, 37.66], [0.97, 9.51, 37.57], [4.97, 0.89, 37.11], [7.39, 11.01, 36.6], [2.54, 11.02, 36.6], [7.4, 8.14, 36.01], [2.53, 8.14, 36.01], [4.97, 9.62, 35.51], [0.98, 0.76, 35.07], [2.99, 9.85, 34.9], [6.94, 9.85, 34.9], [4.97, 7.3, 34.83], [0.98, 10.12, 34.31], [6.61, 0.11, 34.13], [3.33, 0.11, 34.13], [6.45, 8.65, 33.26], [3.48, 8.65, 33.26], [0.98, 7.37, 32.68], [4.97, 9.82, 31.68], [2.97, 6.88, 32.27], [6.97, 6.88, 32.27], [0.98, 9.81, 31.95], [4.97, 1.54, 31.79], [7.02, 10.97, 31.4], [2.92, 10.97, 31.4]], "largest_force_eV_per_A": 0.032}, "run_times": ["structure search with the learned potential PET-MAD and D3 (220 atoms): 477 s on 16 vCPUs (AMD EPYC).", "r²SCAN+rVV10 potentials and edges of a bulk crystal in our DFT code, 2 runs (20 atoms): 6 to 27 s each on 16 vCPUs (AMD EPYC).", "HSE06 band edges of a bulk crystal in our DFT code (20 atoms): 43 s on 16 vCPUs (AMD EPYC).", "HSE06 band edges of a bulk crystal in our DFT code (20 atoms): 8 s on 60 vCPUs (AMD EPYC).", "r²SCAN+rVV10 relaxation of a slab in our DFT code, 3 runs (80 to 220 atoms): 81 to 872 s each on 16 vCPUs (AMD EPYC, Intel Xeon).", "r²SCAN+rVV10 single point of a slab in our DFT code, 3 runs (80 to 220 atoms): 92 to 829 s each on 16 vCPUs (Intel Xeon)."]}